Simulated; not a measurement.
{"series": "Interstitials diffusing along the (101) twin boundary of TiSi2 (C54)", "what_changes": "the moving element", "about": "These values are gathered from the members' own records, and the series may have further members that aren't given here. A pair of members is compared in the methods that have both. The methods disagree on it if two put it in opposite orders, each by more than any stated margin, and it's otherwise too close to tell if one is within that margin. Signs are counted likewise. A percentage is null where the mean size is within the margin. Agreement between methods doesn't show that they're right.", "quantities": [{"quantity": "migration barrier in the easiest direction, in eV", "methods_and_checks": ["r²SCAN forms and saddles in the DFT code, from a learned potential's search, with the other methods as single points on those structures, scaled to their own lattices. They're at 0 K, with one defect in a small periodic cell. Each migration barrier counts from the lowest state in its own cell, so a boundary that binds the mover can have a higher one than the crystal and still carry more. A migration barrier leaves out the cost of forming the defect. Antisites weren't sought beside a guest, while one of the host's own defects stands for any small group that was found with that atom less or more. Too few measurements could be compared to pass or fail our migration barriers in conducting compounds. The mean error of r²SCAN was 1.56 eV for 3 loosely measured activation energies of guests in films of TiN (205% of their size, with all of ours too high). Such measurements disagree widely, and a film may have open gaps between its grains."], "members": [{"member": "H as an interstitial", "r²SCAN": 0.44, "PBEsol": 0.49, "RPBE": 0.42}, {"member": "B as an interstitial", "r²SCAN": 1.83, "PBEsol": 1.77, "RPBE": 1.69}, {"member": "C as an interstitial", "r²SCAN": 2.14, "PBEsol": 2.04, "RPBE": 1.94}, {"member": "N as an interstitial", "r²SCAN": 1.61, "PBEsol": 1.53, "RPBE": 1.29}, {"member": "O as an interstitial", "r²SCAN": 1.03, "PBEsol": 0.87, "RPBE": 0.85}, {"member": "F as an interstitial", "r²SCAN": 0.87, "PBEsol": 0.76, "RPBE": 0.7}, {"member": "the Si interstitial", "note": "For the Si interstitial, at the boundary: its highest hop along [-101] moves 4 atoms at once, by 7.7 Å in all, in a cell only 9.6 Å wide, so its barrier may depend on that width.", "r²SCAN": 0.37, "PBEsol": 0.34, "RPBE": 0.32}, {"member": "the Ti interstitial", "note": "For the Ti interstitial, at the boundary: its highest hop along [-101] moves 5 atoms at once, by 7.2 Å in all, in a cell only 9.6 Å wide, so its barrier may depend on that width.", "r²SCAN": 0.97, "PBEsol": 1.01, "RPBE": 0.88}], "agreement": {"margin": 0.05, "all methods": {"on_each_member's_sign": {"agree": 8, "disagree": 0}, "on_each_pair's_order": {"agree": 27, "disagree": 1}}, "PBEsol against r²SCAN": {"on_each_member's_sign": {"agree": 8, "disagree": 0}, "on_each_pair's_order": {"agree": 27, "disagree": 1}, "mean_difference": -0.0563, "mean_absolute_difference_as_percent_of_the_mean_size": 6.8, "mean_absolute_difference_in_changes_between_members_as_percent_of_their_mean_size": 11.3}, "RPBE against r²SCAN": {"on_each_member's_sign": {"agree": 8, "disagree": 0}, "on_each_pair's_order": {"agree": 27, "disagree": 0, "too_close_to_tell": 1}, "mean_difference": -0.146, "mean_absolute_difference_as_percent_of_the_mean_size": 12.6, "mean_absolute_difference_in_changes_between_members_as_percent_of_their_mean_size": 14.6}}}, {"quantity": "segregation energy of the lowest state, in eV (negative where it's bound)", "methods_and_checks": [{"for": ["H as an interstitial", "B as an interstitial", "C as an interstitial", "N as an interstitial", "O as an interstitial", "F as an interstitial", "the Si interstitial"], "about": "r²SCAN forms and saddles in the DFT code, from a learned potential's search, with the other methods as single points on those structures, scaled to their own lattices. They're at 0 K, with one defect in a small periodic cell. Each migration barrier counts from the lowest state in its own cell, so a boundary that binds the mover can have a higher one than the crystal and still carry more. A migration barrier leaves out the cost of forming the defect. Antisites weren't sought beside a guest, while one of the host's own defects stands for any small group that was found with that atom less or more. Too few measurements could be compared to pass or fail our migration barriers in conducting compounds. The mean error of r²SCAN was 1.56 eV for 3 loosely measured activation energies of guests in films of TiN (205% of their size, with all of ours too high). Such measurements disagree widely, and a film may have open gaps between its grains."}, {"for": ["the Ti interstitial"], "about": "r²SCAN forms and saddles in the DFT code, from a learned potential's search, with the other methods as single points on those structures, scaled to their own lattices. They're at 0 K, with one defect in a small periodic cell. Each migration barrier counts from the lowest state in its own cell, so a boundary that binds the mover can have a higher one than the crystal and still carry more. A migration barrier leaves out the cost of forming the defect. Antisites weren't sought beside a guest, while one of the host's own defects stands for any small group that was found with that atom less or more. Too few measurements could be compared to pass or fail our migration barriers in conducting compounds. The mean error of r²SCAN was 1.56 eV for 3 loosely measured activation energies of guests in films of TiN (205% of their size, with all of ours too high). Such measurements disagree widely, and a film may have open gaps between its grains. The perfect crystal's energy, from which a segregation energy counts, is corrected to a cell of 384 sites, by r²SCAN's change there, in every method. "}], "members": [{"member": "H as an interstitial", "r²SCAN": 0.07, "PBEsol": 0.05, "RPBE": 0.06}, {"member": "B as an interstitial", "r²SCAN": 0.22, "PBEsol": 0.2, "RPBE": 0.18}, {"member": "C as an interstitial", "r²SCAN": -1.05, "PBEsol": -0.96, "RPBE": -1.01}, {"member": "N as an interstitial", "r²SCAN": -0.47, "PBEsol": -0.57, "RPBE": -0.39}, {"member": "O as an interstitial", "r²SCAN": -0.46, "PBEsol": -0.39, "RPBE": -0.4}, {"member": "F as an interstitial", "note": "For F as an interstitial, in the perfect crystal: its lowest form also has Si of the clean cell over 0.7 Å from any site, as when the guest pushes an atom aside or takes its place.", "r²SCAN": -0.33, "PBEsol": -0.25, "RPBE": -0.29}, {"member": "the Si interstitial", "note": "For the Si interstitial, at the boundary: its highest hop along [-101] moves 4 atoms at once, by 7.7 Å in all, in a cell only 9.6 Å wide, so its barrier may depend on that width. ", "r²SCAN": 0.34, "PBEsol": 0.3, "RPBE": 0.28}, {"member": "the Ti interstitial", "note": "For the Ti interstitial, at the boundary: its highest hop along [-101] moves 5 atoms at once, by 7.2 Å in all, in a cell only 9.6 Å wide, so its barrier may depend on that width. For the Ti interstitial, in the perfect crystal: its route in any direction passes a form with an atom on another element's site, and such routes weren't sought systematically.", "r²SCAN": 0.24, "PBEsol": 0.23, "RPBE": 0.2}], "agreement": {"margin": 0.05, "all methods": {"on_each_member's_sign": {"agree": 7, "disagree": 0, "too_close_to_tell": 1}, "on_each_pair's_order": {"agree": 26, "disagree": 0, "too_close_to_tell": 2}}, "PBEsol against r²SCAN": {"on_each_member's_sign": {"agree": 7, "disagree": 0, "too_close_to_tell": 1}, "on_each_pair's_order": {"agree": 26, "disagree": 0, "too_close_to_tell": 2}, "mean_difference": 0.00625, "mean_absolute_difference_as_percent_of_the_mean_size": 13.5, "mean_absolute_difference_in_changes_between_members_as_percent_of_their_mean_size": 14.1}, "RPBE against r²SCAN": {"on_each_member's_sign": {"agree": 8, "disagree": 0}, "on_each_pair's_order": {"agree": 26, "disagree": 0, "too_close_to_tell": 2}, "mean_difference": 0.00875, "mean_absolute_difference_as_percent_of_the_mean_size": 11.6, "mean_absolute_difference_in_changes_between_members_as_percent_of_their_mean_size": 11.3}}}, {"quantity": "migration barrier in the easiest direction less the perfect crystal's, in eV", "methods_and_checks": ["r²SCAN forms and saddles in the DFT code, from a learned potential's search, with the other methods as single points on those structures, scaled to their own lattices. They're at 0 K, with one defect in a small periodic cell. Each migration barrier counts from the lowest state in its own cell, so a boundary that binds the mover can have a higher one than the crystal and still carry more. A migration barrier leaves out the cost of forming the defect. Antisites weren't sought beside a guest, while one of the host's own defects stands for any small group that was found with that atom less or more. Too few measurements could be compared to pass or fail our migration barriers in conducting compounds. The mean error of r²SCAN was 1.56 eV for 3 loosely measured activation energies of guests in films of TiN (205% of their size, with all of ours too high). Such measurements disagree widely, and a film may have open gaps between its grains."], "members": [{"member": "H as an interstitial", "r²SCAN": 0.05, "PBEsol": 0.05, "RPBE": 0.04}, {"member": "B as an interstitial", "r²SCAN": 0.12, "PBEsol": 0.02, "RPBE": 0.09}, {"member": "C as an interstitial", "r²SCAN": 1.17, "PBEsol": 1.1, "RPBE": 1.11}, {"member": "N as an interstitial", "r²SCAN": 0.68, "PBEsol": 0.72, "RPBE": 0.47}, {"member": "O as an interstitial", "r²SCAN": 0.57, "PBEsol": 0.51, "RPBE": 0.5}, {"member": "F as an interstitial", "note": "For F as an interstitial, in the perfect crystal: its lowest form also has Si of the clean cell over 0.7 Å from any site, as when the guest pushes an atom aside or takes its place.", "r²SCAN": 0.53, "PBEsol": 0.47, "RPBE": 0.43}, {"member": "the Si interstitial", "note": "For the Si interstitial, at the boundary: its highest hop along [-101] moves 4 atoms at once, by 7.7 Å in all, in a cell only 9.6 Å wide, so its barrier may depend on that width. ", "r²SCAN": 0.31, "PBEsol": 0.24, "RPBE": 0.24}, {"member": "the Ti interstitial", "note": "For the Ti interstitial, at the boundary: its highest hop along [-101] moves 5 atoms at once, by 7.2 Å in all, in a cell only 9.6 Å wide, so its barrier may depend on that width. For the Ti interstitial, in the perfect crystal: its route in any direction passes a form with an atom on another element's site, and such routes weren't sought systematically.", "r²SCAN": -0.11, "PBEsol": -0.08, "RPBE": -0.07}], "agreement": {"margin": 0.05, "all methods": {"on_each_member's_sign": {"agree": 6, "disagree": 0, "too_close_to_tell": 2}, "on_each_pair's_order": {"agree": 24, "disagree": 0, "too_close_to_tell": 4}}, "PBEsol against r²SCAN": {"on_each_member's_sign": {"agree": 6, "disagree": 0, "too_close_to_tell": 2}, "on_each_pair's_order": {"agree": 26, "disagree": 0, "too_close_to_tell": 2}, "mean_difference": -0.0362, "mean_absolute_difference_as_percent_of_the_mean_size": 12.1, "mean_absolute_difference_in_changes_between_members_as_percent_of_their_mean_size": 12.4}, "RPBE against r²SCAN": {"on_each_member's_sign": {"agree": 7, "disagree": 0, "too_close_to_tell": 1}, "on_each_pair's_order": {"agree": 24, "disagree": 0, "too_close_to_tell": 4}, "mean_difference": -0.0637, "mean_absolute_difference_as_percent_of_the_mean_size": 16.7, "mean_absolute_difference_in_changes_between_members_as_percent_of_their_mean_size": 17.0}}}, {"quantity": "activation energy of that mover's dilute flux in the easiest direction less the perfect crystal's, in eV (with the segregation energy counted)", "methods_and_checks": [{"for": ["H as an interstitial", "B as an interstitial", "C as an interstitial", "N as an interstitial", "O as an interstitial", "F as an interstitial", "the Si interstitial"], "about": "r²SCAN forms and saddles in the DFT code, from a learned potential's search, with the other methods as single points on those structures, scaled to their own lattices. They're at 0 K, with one defect in a small periodic cell. Each migration barrier counts from the lowest state in its own cell, so a boundary that binds the mover can have a higher one than the crystal and still carry more. A migration barrier leaves out the cost of forming the defect. Antisites weren't sought beside a guest, while one of the host's own defects stands for any small group that was found with that atom less or more. Too few measurements could be compared to pass or fail our migration barriers in conducting compounds. The mean error of r²SCAN was 1.56 eV for 3 loosely measured activation energies of guests in films of TiN (205% of their size, with all of ours too high). Such measurements disagree widely, and a film may have open gaps between its grains."}, {"for": ["the Ti interstitial"], "about": "r²SCAN forms and saddles in the DFT code, from a learned potential's search, with the other methods as single points on those structures, scaled to their own lattices. They're at 0 K, with one defect in a small periodic cell. Each migration barrier counts from the lowest state in its own cell, so a boundary that binds the mover can have a higher one than the crystal and still carry more. A migration barrier leaves out the cost of forming the defect. Antisites weren't sought beside a guest, while one of the host's own defects stands for any small group that was found with that atom less or more. Too few measurements could be compared to pass or fail our migration barriers in conducting compounds. The mean error of r²SCAN was 1.56 eV for 3 loosely measured activation energies of guests in films of TiN (205% of their size, with all of ours too high). Such measurements disagree widely, and a film may have open gaps between its grains. The perfect crystal's energy, from which a segregation energy counts, is corrected to a cell of 384 sites, by r²SCAN's change there, in every method. "}], "members": [{"member": "H as an interstitial", "r²SCAN": 0.12, "PBEsol": 0.1, "RPBE": 0.1}, {"member": "B as an interstitial", "r²SCAN": 0.34, "PBEsol": 0.22, "RPBE": 0.27}, {"member": "C as an interstitial", "r²SCAN": 0.12, "PBEsol": 0.14, "RPBE": 0.1}, {"member": "N as an interstitial", "r²SCAN": 0.21, "PBEsol": 0.15, "RPBE": 0.08}, {"member": "O as an interstitial", "r²SCAN": 0.11, "PBEsol": 0.13, "RPBE": 0.11}, {"member": "F as an interstitial", "note": "For F as an interstitial, in the perfect crystal: its lowest form also has Si of the clean cell over 0.7 Å from any site, as when the guest pushes an atom aside or takes its place.", "r²SCAN": 0.2, "PBEsol": 0.22, "RPBE": 0.14}, {"member": "the Si interstitial", "note": "For the Si interstitial, at the boundary: its highest hop along [-101] moves 4 atoms at once, by 7.7 Å in all, in a cell only 9.6 Å wide, so its barrier may depend on that width. ", "r²SCAN": 0.64, "PBEsol": 0.55, "RPBE": 0.51}, {"member": "the Ti interstitial", "note": "For the Ti interstitial, at the boundary: its highest hop along [-101] moves 5 atoms at once, by 7.2 Å in all, in a cell only 9.6 Å wide, so its barrier may depend on that width. For the Ti interstitial, in the perfect crystal: its route in any direction passes a form with an atom on another element's site, and such routes weren't sought systematically.", "r²SCAN": 0.14, "PBEsol": 0.15, "RPBE": 0.12}], "agreement": {"margin": 0.05, "all methods": {"on_each_member's_sign": {"agree": 8, "disagree": 0}, "on_each_pair's_order": {"agree": 12, "disagree": 0, "too_close_to_tell": 16}}, "PBEsol against r²SCAN": {"on_each_member's_sign": {"agree": 8, "disagree": 0}, "on_each_pair's_order": {"agree": 16, "disagree": 0, "too_close_to_tell": 12}, "mean_difference": -0.0275, "mean_absolute_difference_as_percent_of_the_mean_size": 19.1, "mean_absolute_difference_in_changes_between_members_as_percent_of_their_mean_size": 35.0}, "RPBE against r²SCAN": {"on_each_member's_sign": {"agree": 8, "disagree": 0}, "on_each_pair's_order": {"agree": 13, "disagree": 0, "too_close_to_tell": 15}, "mean_difference": -0.0563, "mean_absolute_difference_as_percent_of_the_mean_size": 23.9, "mean_absolute_difference_in_changes_between_members_as_percent_of_their_mean_size": 32.1}}}]}